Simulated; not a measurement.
{"material": "P6₃mc ZnS(10-10) [4H polytype] on P4mm PbTiO₃(100)", "family": "junctions of semiconductors and insulators", "design": {"substrate": "PbTiO3", "film": "ZnS P6_3mc", "fit": 1}, "method": "One abrupt interface between two stoichiometric slabs in vacuum, at 0 K, with the film strained to the substrate. Indices are on the axes of each space group's standard setting. Each crystal was relaxed beforehand in r²SCAN+rVV10 in VASP. The learned potential PET-MAD ranked its faces and endings, and with D3 chose the arrangement, and but for magnetic metals and some other magnets set the film's thinning and inner displacements and each slab's far face, which DFT holds as they are. r²SCAN+rVV10 in our DFT code (PAW, 480 eV, dipole correction) relaxed up to 6 Å on each side of the interface, and the same atoms of each slab alone, for up to three pairs of endings. The values are those of the pair with the highest work of separation less the cost of its two cuts, which is the potential's less what the bare slabs gain in DFT. Band edges are those of the unstrained bulk crystals in HSE06, plus any spin–orbit shift from r²SCAN in VASP, lined up by the atoms' potentials in each slab's middle, and followed to the interface along any field there.", "check_against_measurements": {"summary": "The valence offsets were compared with published measurements on 103 pairs, whatever face was measured, and the conduction offsets on 40, many of them derived from measured gaps. They were 0.91 and 0.93 eV off (root mean square). Half of the valence offsets were within 0.38 eV, but 19 missed by over 1 eV, and the worst by 3.9 eV. Sorted afterwards, those with a face that is said to be made neutral by a partly filled plane, or with a warning of a field, did no better than predicting no change, and those with a gap of over 6 eV were about 1.2 eV off. The work and the dipole are unchecked. About a fifth of the library was added after this comparison: most of its magnets, ordered alloys and semimetals, every crystal of over 24 atoms, and those with Pr, Nd or a noble gas.", "properties": {"valence offset": {"bar": "missed, with a mean error in a change of 0.92 eV, against a bar of 0.35 and 1.76 for predicting no change", "least_change_taken_as_resolved": "0.95 eV"}, "conduction offset": {"bar": "missed, with a mean error in a change of 0.70 eV, against a bar of 0.35 and 1.42 for predicting no change", "least_change_taken_as_resolved": "0.95 eV"}}}, "warnings": ["Nothing tests how far the two crystals would react in time, or whether this interface could be grown. Other faces, endings or oxygen contents can give very different values."], "substrate": {"formula": "PbTiO3", "space_group": "P4mm", "lattice_lengths_A": [3.895, 3.895, 4.133], "face": "(100)", "cells_in_the_ending": 1, "outer_planes_before_relaxing": "TiO₂, PbO at 1.9 Å", "on_the_relaxed_bare_face": "each element's outermost atom lies at a depth of 0.0 Å for O, 0.2 Å for Ti and 1.8 Å for Pb", "hse06_gap_eV": 2.86, "r2scan_rvv10_gap_without_spin_orbit_coupling_eV": 2.0, "spin_orbit_coupling_included": true, "bare_ionisation_energy_eV": 6.13, "bare_electron_affinity_eV": 3.27}, "film": {"formula": "ZnS", "space_group": "P6_3mc", "lattice_lengths_A": [3.796, 3.796, 12.425], "face": "(10-10)", "cells_in_the_ending": 1, "outer_planes_before_relaxing": "ZnS, Zn₂S₂ at 1.1 Å, ZnS at 2.2 Å", "on_the_relaxed_bare_face": "each element's outermost atom lies at a depth of 0.0 Å for S and 0.6 Å for Zn", "note": "The lattice lengths are the unstrained crystal's, and the bare levels the strained film's.", "hse06_gap_eV": 3.44, "r2scan_rvv10_gap_without_spin_orbit_coupling_eV": 2.73, "spin_orbit_coupling_included": true, "bare_ionisation_energy_eV": 6.81, "bare_electron_affinity_eV": 3.37}, "fit": "1 cell of ZnS(10-10) on 3 of PbTiO₃(100), with [1-210] along [010], in 48.3 Å² and 123 atoms; the film is strained by +2.6% and −0.2% in the plane and −1.0% along its normal", "values": {"valence_offset_eV": 0.52, "conduction_offset_eV": 1.1, "work_of_separation_J_per_m2": 0.88, "shortest_distance_across_A": 1.99, "interface_dipole_eV": 1.2, "alignment": "staggered (type II), with the lower conduction edge in PbTiO₃ and the higher valence edge in ZnS"}, "standard_errors": {}, "definitions": {"valence_offset_eV": "The film's valence edge less the substrate's.", "conduction_offset_eV": "The film's conduction edge less the substrate's.", "work_of_separation_J_per_m2": "The energy to part the interface into two relaxed slabs, with the film still strained.", "shortest_distance_across_A": "The shortest distance between an atom of the substrate and one of the film.", "interface_dipole_eV": "How far joining raises the film's levels against the substrate's, from where a common vacuum level puts them."}, "search": ["the learned potential PET-MAD, with D3's dispersion, relaxed 32 placings of 2 pairs of endings, and has a work of separation of 0.90 J/m² for this one", "PbTiO₃ ends, before relaxing and in one cell of its face, in TiO₂, PbO at 1.9 Å", "ZnS ends, before relaxing and in one cell of its face, in ZnS, Zn₂S₂ at 1.1 Å, ZnS at 2.2 Å", "this ZnS is the 4H polytype, with four planes of anions to a repeat"], "other_endings": ["in the same DFT with PbTiO₃ ending in PbO, TiO₂ at 1.9 Å, which ranks 0.24 J/m² behind: valence offset −0.52 eV, conduction offset +0.06 eV, dipole +1.16 eV and work of separation 0.65 J/m², with a bare ionisation energy of 5.13 eV for PbTiO₃ and Zn–O nearest across (its joined cell's furthest atom, of Zn, moved 0.51 Å)"], "bonding": "shortest distance across 1.99 Å (Zn–O, the film's atom first); contacts within 1.17 times their covalent radii and 0.7 Å of both atoms' shortest: Zn–O 4.1 per nm² at 1.99–2.09 Å, S–Ti 6.2 per nm² at 2.56–2.95 Å", "structure": {"cell_A": [[3.895, 0.0, 0.0], [0.0, 12.399, 0.0], [0.0, 0.0, 51.2]], "symbols": "Pb O Ti O O Pb O Ti O O Pb O Ti O O Pb O Ti O O Pb O Ti O O Pb O Ti O O Pb O Ti O O Pb O Ti O O Pb O Ti O O Pb O Ti O O Pb O Ti O O Pb O Ti O O Pb O Ti O O Pb O Ti O O Pb O Ti O O Zn S Zn Zn S S Zn S Zn S Zn Zn S S Zn S Zn S Zn Zn S S Zn S Zn S Zn Zn S S Zn S Zn S Zn Zn S S Zn S Zn S Zn Zn S S Zn S", "substrate_atoms": 75, "positions_from_the_learned_potential_A": [[0.01, 12.23, 6.81], [1.95, 2.58, 6.8], [1.95, 2.21, 8.65], [1.94, 0.44, 8.66], [3.89, 2.58, 8.68], [0.01, 12.38, 10.68], [1.94, 2.56, 10.65], [1.95, 2.23, 12.59], [1.95, 0.44, 12.59], [0.0, 2.54, 12.59], [0.0, 0.02, 14.54], [1.95, 2.54, 14.54], [1.95, 2.23, 16.48], [1.95, 0.44, 16.48], [0.0, 2.54, 16.48], [0.0, 0.02, 18.43], [1.95, 2.54, 18.43], [1.94, 2.16, 20.31], [1.95, 0.39, 20.38], [3.86, 2.52, 20.28], [0.05, 0.18, 22.39], [1.81, 2.55, 22.14], [1.92, 2.31, 24.04], [1.96, 0.48, 24.04], [3.75, 2.43, 23.8], [0.01, 3.96, 6.81], [1.95, 6.71, 6.8], [1.95, 6.35, 8.65], [1.94, 4.57, 8.66], [3.89, 6.71, 8.68], [0.01, 4.12, 10.68], [1.94, 6.69, 10.65], [1.95, 6.36, 12.59], [1.95, 4.58, 12.59], [0.0, 6.68, 12.59], [0.0, 4.15, 14.54], [1.95, 6.68, 14.54], [1.95, 6.36, 16.48], [1.95, 4.58, 16.48], [0.0, 6.68, 16.48], [0.0, 4.15, 18.43], [1.95, 6.68, 18.43], [1.95, 6.46, 20.4], [1.94, 4.69, 20.37], [0.03, 6.75, 20.48], [3.87, 4.19, 22.2], [2.03, 6.75, 22.49], [1.95, 6.11, 24.36], [1.91, 4.4, 24.08], [0.13, 6.54, 24.41], [0.01, 8.09, 6.81], [1.95, 10.85, 6.8], [1.95, 10.48, 8.65], [1.94, 8.7, 8.66], [3.89, 10.84, 8.68], [0.01, 8.25, 10.68], [1.94, 10.82, 10.65], [1.95, 10.5, 12.59], [1.95, 8.71, 12.59], [0.0, 10.81, 12.59], [0.0, 8.28, 14.54], [1.95, 10.81, 14.54], [1.95, 10.5, 16.48], [1.95, 8.71, 16.48], [0.0, 10.81, 16.48], [0.0, 8.28, 18.43], [1.95, 10.81, 18.43], [1.96, 10.46, 20.37], [1.97, 8.7, 20.37], [0.02, 10.77, 20.37], [0.05, 8.2, 22.62], [2.02, 10.62, 22.42], [2.07, 10.73, 24.23], [2.13, 9.04, 24.84], [0.12, 11.12, 24.47], [2.5, 6.64, 43.76], [2.5, 8.7, 44.4], [0.55, 9.5, 43.38], [0.55, 3.31, 42.69], [0.55, 11.79, 43.33], [0.55, 5.49, 43.26], [2.5, 12.2, 42.24], [2.5, 2.32, 42.16], [0.55, 6.34, 40.97], [0.55, 8.63, 41.07], [2.5, 9.34, 39.97], [2.5, 3.13, 39.93], [2.5, 11.67, 39.95], [2.5, 5.47, 40.01], [0.55, 0.02, 38.91], [0.55, 2.35, 38.93], [2.5, 6.22, 37.79], [2.5, 8.56, 37.77], [0.55, 9.31, 36.72], [0.55, 3.11, 36.73], [0.55, 11.65, 36.72], [0.55, 5.45, 36.74], [2.5, 0.02, 35.66], [2.5, 2.35, 35.68], [0.55, 6.22, 34.54], [0.55, 8.56, 34.52], [2.5, 9.31, 33.47], [2.5, 3.11, 33.48], [2.5, 11.65, 33.46], [2.5, 5.45, 33.48], [0.55, 0.02, 32.41], [0.55, 2.35, 32.43], [2.5, 6.22, 31.29], [2.5, 8.56, 31.27], [0.54, 9.29, 30.15], [0.67, 3.16, 30.28], [0.53, 11.63, 30.22], [0.55, 5.48, 30.21], [2.47, 0.04, 29.21], [2.62, 2.37, 29.32], [0.47, 6.21, 27.99], [0.45, 8.53, 27.92], [2.4, 9.16, 26.8], [2.79, 3.25, 27.18], [2.35, 11.54, 27.04], [2.41, 5.53, 26.91], [0.38, 0.02, 26.11], [0.86, 2.27, 26.36]], "relaxed_positions_A": [[0.01, 12.23, 6.81], [1.95, 2.58, 6.8], [1.95, 2.21, 8.65], [1.94, 0.44, 8.66], [3.89, 2.58, 8.68], [0.01, 12.38, 10.68], [1.94, 2.56, 10.65], [1.95, 2.23, 12.59], [1.95, 0.44, 12.59], [0.0, 2.54, 12.59], [0.0, 0.02, 14.54], [1.95, 2.54, 14.54], [1.95, 2.23, 16.48], [1.95, 0.44, 16.48], [0.0, 2.54, 16.48], [0.0, 0.02, 18.43], [1.95, 2.54, 18.43], [1.95, 2.17, 20.31], [1.95, 0.39, 20.39], [3.86, 2.52, 20.29], [0.03, 0.18, 22.37], [1.81, 2.55, 22.15], [1.91, 2.29, 24.04], [1.97, 0.48, 24.07], [3.75, 2.42, 23.79], [0.01, 3.96, 6.81], [1.95, 6.71, 6.8], [1.95, 6.35, 8.65], [1.94, 4.57, 8.66], [3.89, 6.71, 8.68], [0.01, 4.12, 10.68], [1.94, 6.69, 10.65], [1.95, 6.36, 12.59], [1.95, 4.58, 12.59], [0.0, 6.68, 12.59], [0.0, 4.15, 14.54], [1.95, 6.68, 14.54], [1.95, 6.36, 16.48], [1.95, 4.58, 16.48], [0.0, 6.68, 16.48], [0.0, 4.15, 18.43], [1.95, 6.68, 18.43], [1.95, 6.46, 20.39], [1.94, 4.68, 20.37], [0.02, 6.74, 20.47], [3.86, 4.19, 22.21], [2.03, 6.74, 22.49], [1.95, 6.11, 24.36], [1.9, 4.4, 24.08], [0.13, 6.55, 24.41], [0.01, 8.09, 6.81], [1.95, 10.85, 6.8], [1.95, 10.48, 8.65], [1.94, 8.7, 8.66], [3.89, 10.84, 8.68], [0.01, 8.25, 10.68], [1.94, 10.82, 10.65], [1.95, 10.5, 12.59], [1.95, 8.71, 12.59], [0.0, 10.81, 12.59], [0.0, 8.28, 14.54], [1.95, 10.81, 14.54], [1.95, 10.5, 16.48], [1.95, 8.71, 16.48], [0.0, 10.81, 16.48], [0.0, 8.28, 18.43], [1.95, 10.81, 18.43], [1.97, 10.46, 20.37], [1.97, 8.69, 20.36], [0.02, 10.77, 20.37], [0.05, 8.2, 22.62], [2.03, 10.63, 22.42], [2.06, 10.73, 24.23], [2.13, 9.04, 24.84], [0.13, 11.11, 24.48], [2.49, 6.65, 43.78], [2.5, 8.71, 44.41], [0.55, 9.51, 43.4], [0.55, 3.31, 42.71], [0.55, 11.79, 43.35], [0.55, 5.5, 43.28], [2.5, 12.21, 42.26], [2.49, 2.32, 42.17], [0.55, 6.35, 40.99], [0.55, 8.64, 41.09], [2.5, 9.35, 39.99], [2.5, 3.14, 39.95], [2.5, 11.68, 39.97], [2.5, 5.47, 40.02], [0.55, 0.02, 38.93], [0.55, 2.36, 38.95], [2.5, 6.23, 37.81], [2.49, 8.56, 37.79], [0.55, 9.32, 36.74], [0.55, 3.12, 36.75], [0.55, 11.65, 36.73], [0.55, 5.46, 36.76], [2.5, 0.02, 35.68], [2.49, 2.36, 35.7], [0.55, 6.23, 34.56], [0.55, 8.56, 34.54], [2.49, 9.32, 33.48], [2.49, 3.12, 33.5], [2.5, 11.65, 33.48], [2.5, 5.46, 33.5], [0.55, 0.02, 32.42], [0.55, 2.36, 32.44], [2.5, 6.23, 31.3], [2.49, 8.56, 31.28], [0.54, 9.29, 30.17], [0.66, 3.17, 30.3], [0.53, 11.63, 30.23], [0.55, 5.48, 30.22], [2.47, 0.04, 29.23], [2.61, 2.37, 29.33], [0.47, 6.21, 28.0], [0.45, 8.54, 27.93], [2.4, 9.17, 26.81], [2.76, 3.25, 27.19], [2.36, 11.54, 27.06], [2.41, 5.53, 26.91], [0.39, 0.01, 26.1], [0.83, 2.28, 26.36]], "largest_force_eV_per_A": 0.028}, "run_times": ["structure search with the learned potential PET-MAD and D3 (123 atoms): 324 s on 16 vCPUs (AMD EPYC).", "r²SCAN+rVV10 potentials and edges of a bulk crystal in our DFT code, 2 runs (5 to 8 atoms): 4 to 7 s each on 16 vCPUs (AMD EPYC).", "HSE06 band edges of a bulk crystal in our DFT code, 2 runs (5 to 8 atoms): 10 to 20 s each on 16 vCPUs (AMD EPYC, Intel Xeon).", "r²SCAN+rVV10 relaxation of a slab in our DFT code, 5 runs (48 to 123 atoms): 18 to 175 s each on 16 vCPUs (AMD EPYC, Intel Xeon).", "r²SCAN+rVV10 single point of a slab in our DFT code, 5 runs (48 to 123 atoms): 19 to 166 s each on 16 vCPUs (AMD EPYC, Intel Xeon)."]}